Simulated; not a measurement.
{"material": "P-43m Cu₃TaSe₄(110) on F-43m BP(110)", "family": "junctions of semiconductors and insulators", "design": {"substrate": "BP", "film": "Cu3TaSe4", "fit": 1}, "method": "One abrupt interface between two stoichiometric slabs in vacuum, at 0 K, with the film strained to the substrate. Indices are on the axes of each space group's standard setting. Each crystal was relaxed beforehand in r²SCAN+rVV10 in VASP. The learned potential PET-MAD ranked its faces and endings, and with D3 chose the arrangement, and but for magnetic metals and some other magnets set the film's thinning and inner displacements and each slab's far face, which DFT holds as they are. r²SCAN+rVV10 in our DFT code (PAW, 480 eV, dipole correction) relaxed up to 6 Å on each side of the interface, and the same atoms of each slab alone, for up to three pairs of endings. The values are those of the pair with the highest work of separation less the cost of its two cuts, which is the potential's less what the bare slabs gain in DFT. That pair's bare film is then compared, by its shape, with a table, made once beforehand, of the substrates that this library's calculations relaxed for the same cut of its face. Here the most like of them lies clearly above the lowest in a cell that tiles this one, of those with no more paired anions. So the film is also started from that lowest slab, strained to fit, and relaxed and run in the same way as the search's. It ends 0.12 J/m² lower, so the work of separation, the film's bare levels and the dipole are that film's. The field that carries the film's band edges to the interface in the joined cell is still fitted with the search's own film. Band edges are those of the unstrained bulk crystals in HSE06, plus any spin–orbit shift, lined up by the atoms' potentials in each slab's middle, and followed to the interface along any field there. The spin–orbit shifts of Cu₃TaSe₄ are from r²SCAN in VASP.", "check_against_measurements": {"summary": "The valence offsets were compared with published measurements on 103 pairs, whatever face was measured, and the conduction offsets on 40, many of them derived from measured gaps. They were 0.91 and 0.93 eV off (root mean square). Half of the valence offsets were within 0.38 eV, but 19 missed by over 1 eV, and the worst by 3.9 eV. Sorted afterwards, those with a face that is said to be made neutral by a partly filled plane, or with a warning of a field, did no better than predicting no change, and those with a gap of over 6 eV were about 1.2 eV off. The work and the dipole are unchecked. About a fifth of the library was added after this comparison: most of its magnets, ordered alloys and semimetals, every crystal of over 24 atoms, and those with Pr, Nd or a noble gas.", "properties": {"valence offset": {"bar": "missed, with a mean error in a change of 0.92 eV, against a bar of 0.35 and 1.76 for predicting no change", "least_change_taken_as_resolved": "0.95 eV"}, "conduction offset": {"bar": "missed, with a mean error in a change of 0.70 eV, against a bar of 0.35 and 1.42 for predicting no change", "least_change_taken_as_resolved": "0.95 eV"}}}, "known_limit": "Our DFT code often warns that a k-mesh, which is shifted off Γ, lacks the crystal's symmetry. For 107 bulk crystals with that warning, the HSE06 gaps were within 0.1 eV of VASP's. Its effect on the slabs is untested.", "warnings": ["Nothing tests how far the two crystals would react in time, or whether this interface could be grown. Other faces, endings or oxygen contents can give very different values."], "caution": "Some of these results are doubtful; see the notes after them.", "substrate": {"formula": "BP", "space_group": "F-43m", "lattice_lengths_A": [4.527, 4.527, 4.527], "face": "(110)", "cells_in_the_ending": 1, "outer_planes_before_relaxing": "BP, BP at 1.6 Å", "on_the_relaxed_bare_face": "each element's outermost atom lies at a depth of 0.0 Å for P and 0.5 Å for B", "hse06_gap_eV": 1.95, "r2scan_rvv10_gap_without_spin_orbit_coupling_eV": 1.38, "spin_orbit_coupling_included": false, "bare_ionisation_energy_eV": 6.09, "bare_electron_affinity_eV": 4.14}, "film": {"formula": "Cu3TaSe4", "space_group": "P-43m", "lattice_lengths_A": [5.619, 5.619, 5.619], "face": "(110)", "cells_in_the_ending": 1, "outer_planes_before_relaxing": "CuSe, CuTaSe₂ at 2.0 Å (the cut goes through a plane of Cu₂Se₂, and leaves it partly filled, with CuSe)", "on_the_relaxed_bare_face": "each element's outermost atom lies at a depth of 0.0 Å for Se, 1.9 Å for Ta and 1.9 Å for Cu", "note": "The lattice lengths are the unstrained crystal's, and the bare levels the strained film's.", "hse06_gap_eV": 2.39, "r2scan_rvv10_gap_without_spin_orbit_coupling_eV": 1.74, "spin_orbit_coupling_included": true, "bare_ionisation_energy_eV": 7.18, "bare_electron_affinity_eV": 4.78}, "fit": "1 cell of Cu₃TaSe₄(110) on 3 of BP(110), with [001] along [1-1-2], in 43.5 Å² and 124 atoms; the film is strained by −1.3% and −1.3% in the plane and +1.1% along its normal", "values": {"valence_offset_eV": -0.31, "conduction_offset_eV": 0.14, "work_of_separation_J_per_m2": 0.77, "shortest_distance_across_A": 2.12, "interface_dipole_eV": 0.78, "alignment": "between types I and II, as the two conduction edges are nearly level"}, "standard_errors": {}, "definitions": {"valence_offset_eV": "The film's valence edge less the substrate's.", "conduction_offset_eV": "The film's conduction edge less the substrate's.", "work_of_separation_J_per_m2": "The energy to part the interface into two relaxed slabs, with the film still strained.", "shortest_distance_across_A": "The shortest distance between an atom of the substrate and one of the film.", "interface_dipole_eV": "How far joining raises the film's levels against the substrate's, from where a common vacuum level puts them."}, "search": ["the learned potential PET-MAD, with D3's dispersion, relaxed 32 placings, and has a work of separation of 1.01 J/m² for this one, against its own bare slabs", "BP ends, before relaxing and in one cell of its face, in BP, BP at 1.6 Å", "Cu₃TaSe₄ ends, before relaxing and in one cell of its face, in CuSe, CuTaSe₂ at 2.0 Å (the cut goes through a plane of Cu₂Se₂, and leaves it partly filled, with CuSe)"], "other_endings": [], "bonding": "shortest distance across 2.12 Å (Se–B, the film's atom first); contacts within 1.17 times their covalent radii and 0.7 Å of both atoms' shortest: Se–B 2.3 per nm² at 2.12 Å, Cu–P 4.6 per nm² at 2.25–2.36 Å, Cu–B 2.3 per nm² at 2.31 Å", "structure": {"cell_A": [[3.201, 4.527, 0.0], [-6.402, 4.527, 0.0], [0.0, 0.0, 56.0]], "symbols": "B P B P B P B P B P B P B P B P B P B P B P B P B P B P B P B P B P B P B P B P B P B P B P B P B P B P B P B P B P B P B P B P B P B P B P B P B P B P B P B P B P B P Se Cu Cu Ta Se Se Se Cu Cu Se Cu Ta Se Se Se Cu Cu Se Cu Ta Se Se Se Cu Cu Se Cu Ta Se Se Se Cu Cu Se Cu Ta Se Se Cu Se", "substrate_atoms": 84, "positions_from_the_learned_potential_A": [[-1.6, 6.56, 7.12], [-3.2, 5.61, 6.65], [-3.2, 4.53, 8.37], [-4.8, 3.43, 8.39], [-1.6, 6.79, 10.0], [-3.2, 5.66, 9.99], [-3.2, 4.53, 11.59], [-1.6, 7.92, 11.59], [-1.6, 6.79, 13.19], [-3.2, 5.66, 13.19], [-3.2, 4.53, 14.79], [-4.8, 3.4, 14.79], [-1.6, 6.79, 16.39], [-3.2, 5.66, 16.39], [-3.2, 4.53, 17.99], [-4.8, 3.4, 17.99], [-1.6, 6.79, 19.6], [-3.2, 5.66, 19.6], [-3.2, 4.53, 21.2], [-4.8, 3.4, 21.2], [-1.6, 6.79, 22.79], [-3.2, 5.66, 22.8], [-3.21, 4.52, 24.41], [-1.61, 7.92, 24.39], [-1.62, 6.77, 25.98], [-3.2, 5.65, 26.02], [-3.17, 4.45, 27.56], [-1.61, 7.9, 27.58], [-4.8, 6.56, 7.12], [0.0, 1.09, 6.65], [0.0, 0.0, 8.37], [1.6, 3.43, 8.39], [-4.8, 6.79, 10.0], [0.0, 1.13, 9.99], [0.0, 0.0, 11.59], [1.6, 3.4, 11.59], [1.6, 2.26, 13.19], [-0.0, 1.13, 13.19], [0.0, 0.0, 14.79], [1.6, 3.4, 14.79], [1.6, 2.26, 16.39], [-0.0, 1.13, 16.39], [0.0, 0.0, 17.99], [1.6, 3.4, 17.99], [1.6, 2.26, 19.6], [-0.0, 1.13, 19.6], [0.0, 0.0, 21.2], [1.6, 3.4, 21.2], [-4.8, 6.79, 22.79], [-0.0, 1.14, 22.79], [0.0, 0.01, 24.38], [1.61, 3.4, 24.39], [-4.78, 6.78, 26.0], [-0.0, 1.19, 25.98], [-3.2, 8.88, 27.26], [1.58, 3.43, 27.61], [-1.6, 2.03, 7.12], [0.0, 5.61, 6.65], [0.0, 4.53, 8.37], [-1.6, 3.43, 8.39], [-1.6, 2.26, 10.0], [0.0, 5.66, 9.99], [-0.0, 4.53, 11.59], [-1.6, 3.4, 11.59], [-1.6, 2.26, 13.19], [-0.0, 5.66, 13.19], [-0.0, 4.53, 14.79], [-1.6, 3.4, 14.79], [-1.6, 2.26, 16.39], [-0.0, 5.66, 16.39], [-0.0, 4.53, 17.99], [-1.6, 3.4, 17.99], [-1.6, 2.26, 19.6], [-0.0, 5.66, 19.6], [-0.0, 4.53, 21.2], [-1.6, 3.4, 21.2], [-1.6, 2.27, 22.8], [-0.0, 5.66, 22.79], [0.0, 4.52, 24.39], [-1.6, 3.39, 24.4], [-1.6, 2.28, 26.01], [-0.01, 5.7, 25.99], [-0.05, 4.34, 27.3], [-1.59, 3.33, 27.71], [-3.03, 5.27, 49.35], [-3.89, 7.35, 48.85], [-3.66, 4.09, 47.33], [-2.02, 6.33, 47.36], [-2.9, 8.67, 47.22], [0.38, 6.34, 47.38], [0.35, 2.93, 45.31], [-0.37, 5.26, 45.34], [-3.62, 7.44, 45.27], [-2.8, 5.18, 45.34], [-0.44, 1.81, 43.3], [1.16, 4.07, 43.3], [0.34, 6.37, 43.3], [-2.8, 8.6, 43.3], [-2.85, 5.2, 41.3], [-3.63, 7.49, 41.29], [-0.43, 5.23, 41.29], [0.35, 2.93, 41.29], [-3.64, 4.08, 39.29], [-2.04, 6.33, 39.29], [-2.86, 8.64, 39.28], [0.4, 6.33, 39.29], [0.35, 2.93, 37.28], [-0.43, 5.23, 37.28], [-3.63, 7.49, 37.28], [-2.85, 5.2, 37.28], [-0.44, 1.81, 35.27], [1.16, 4.07, 35.27], [0.34, 6.37, 35.27], [-2.8, 8.6, 35.27], [-2.76, 5.17, 33.29], [-3.63, 7.4, 33.33], [-0.34, 5.26, 33.2], [0.36, 2.92, 33.27], [-3.64, 3.98, 31.42], [-2.07, 6.31, 31.24], [-2.87, 8.64, 31.4], [0.33, 6.25, 31.1], [-3.25, 7.75, 29.23], [-3.42, 5.36, 29.43]], "relaxed_positions_A": [[-1.6, 6.56, 7.12], [-3.2, 5.61, 6.65], [-3.2, 4.53, 8.37], [-4.8, 3.43, 8.39], [-1.6, 6.79, 10.0], [-3.2, 5.66, 9.99], [-3.2, 4.53, 11.59], [-1.6, 7.92, 11.59], [-1.6, 6.79, 13.19], [-3.2, 5.66, 13.19], [-3.2, 4.53, 14.79], [-4.8, 3.4, 14.79], [-1.6, 6.79, 16.39], [-3.2, 5.66, 16.39], [-3.2, 4.53, 17.99], [-4.8, 3.4, 17.99], [-1.6, 6.79, 19.6], [-3.2, 5.66, 19.6], [-3.2, 4.53, 21.2], [-4.8, 3.4, 21.2], [-1.6, 6.79, 22.79], [-3.2, 5.66, 22.8], [-3.2, 4.52, 24.41], [-1.6, 7.92, 24.4], [-1.62, 6.77, 25.98], [-3.19, 5.64, 26.03], [-3.17, 4.43, 27.55], [-1.61, 7.87, 27.6], [-4.8, 6.56, 7.12], [0.0, 1.09, 6.65], [0.0, 0.0, 8.37], [1.6, 3.43, 8.39], [-4.8, 6.79, 10.0], [0.0, 1.13, 9.99], [0.0, 0.0, 11.59], [1.6, 3.4, 11.59], [1.6, 2.26, 13.19], [0.0, 1.13, 13.19], [0.0, 0.0, 14.79], [1.6, 3.4, 14.79], [1.6, 2.26, 16.39], [0.0, 1.13, 16.39], [0.0, 0.0, 17.99], [1.6, 3.4, 17.99], [1.6, 2.26, 19.6], [0.0, 1.13, 19.6], [0.0, 0.0, 21.2], [1.6, 3.4, 21.2], [-4.8, 6.79, 22.8], [0.0, 1.14, 22.79], [0.01, 0.0, 24.39], [1.61, 3.4, 24.4], [-4.78, 6.77, 25.99], [0.01, 1.19, 25.98], [-3.19, 8.87, 27.25], [1.6, 3.41, 27.59], [-1.6, 2.03, 7.12], [0.0, 5.61, 6.65], [0.0, 4.53, 8.37], [-1.6, 3.43, 8.39], [-1.6, 2.26, 10.0], [0.0, 5.66, 9.99], [0.0, 4.53, 11.59], [-1.6, 3.4, 11.59], [-1.6, 2.26, 13.19], [0.0, 5.66, 13.19], [0.0, 4.53, 14.79], [-1.6, 3.4, 14.79], [-1.6, 2.26, 16.39], [0.0, 5.66, 16.39], [0.0, 4.53, 17.99], [-1.6, 3.4, 17.99], [-1.6, 2.26, 19.6], [0.0, 5.66, 19.6], [0.0, 4.53, 21.2], [-1.6, 3.4, 21.2], [-1.6, 2.27, 22.8], [0.0, 5.66, 22.8], [0.01, 4.52, 24.39], [-1.6, 3.4, 24.41], [-1.59, 2.29, 26.01], [-0.0, 5.7, 26.0], [-0.05, 4.32, 27.28], [-1.58, 3.3, 27.75], [-3.07, 5.21, 49.4], [-3.92, 7.29, 48.89], [-3.69, 4.03, 47.37], [-2.06, 6.27, 47.41], [-2.93, 8.61, 47.26], [0.35, 6.28, 47.42], [0.32, 2.87, 45.35], [-0.4, 5.2, 45.38], [-3.66, 7.38, 45.32], [-2.83, 5.12, 45.39], [-0.47, 1.75, 43.35], [1.13, 4.01, 43.35], [0.31, 6.31, 43.34], [-2.83, 8.54, 43.35], [-2.88, 5.14, 41.34], [-3.66, 7.43, 41.34], [-0.46, 5.17, 41.34], [0.32, 2.87, 41.34], [-3.67, 4.02, 39.33], [-2.07, 6.27, 39.33], [-2.89, 8.58, 39.33], [0.37, 6.27, 39.33], [0.32, 2.87, 37.32], [-0.46, 5.17, 37.32], [-3.66, 7.43, 37.32], [-2.88, 5.14, 37.32], [-0.47, 1.75, 35.32], [1.13, 4.01, 35.31], [0.31, 6.31, 35.31], [-2.83, 8.54, 35.31], [-2.81, 5.12, 33.35], [-3.67, 7.36, 33.35], [-0.39, 5.19, 33.26], [0.32, 2.86, 33.31], [-3.69, 3.97, 31.44], [-2.09, 6.27, 31.3], [-2.91, 8.6, 31.44], [0.3, 6.23, 31.19], [-3.3, 7.71, 29.24], [-3.43, 5.33, 29.46]], "largest_force_eV_per_A": 0.014}, "notes_on_the_results": {"warnings": ["Cu₃TaSe₄'s bare levels, and so the dipole, are those of its partly filled plane, and may be far from a real surface's. So may the line-up, where the crystals hardly bond.", "Alone, the slab of Cu₃TaSe₄ has rearranged, moving an atom of Cu by 3.9 Å. Its bare levels are that slab's, and the work is measured against it.", "The joined cell is the search's own, and wasn't started again from the lower bare film, so it may not be the lowest. A lower one would have a higher work, and could have another line-up and dipole.", "The comparison with measurements had each search's own bare slabs and joined cell, so it doesn't test a work that is found this way."]}, "run_times": ["structure search with the learned potential PET-MAD and D3 (124 atoms): 294 s on 16 vCPUs (AMD EPYC).", "r²SCAN+rVV10 potentials and edges of a bulk crystal in our DFT code, 2 runs (2 to 8 atoms): 5 to 6 s each on 16 vCPUs (AMD EPYC, Intel Xeon).", "HSE06 band edges of a bulk crystal in our DFT code, 2 runs (2 to 8 atoms): 7 to 12 s each on 16 vCPUs (AMD EPYC, Intel Xeon).", "r²SCAN+rVV10 relaxation of a slab in our DFT code, 3 runs (40 to 124 atoms): 39 to 519 s each on 16 vCPUs (AMD EPYC, Intel Xeon).", "r²SCAN+rVV10 single point of a slab in our DFT code, 3 runs (40 to 124 atoms): 25 to 302 s each on 16 vCPUs (AMD EPYC, Intel Xeon).", "r²SCAN+rVV10 relaxation of the film that starts from the table's slab in our DFT code (40 atoms): 71 s on 16 vCPUs (Intel Xeon).", "r²SCAN+rVV10 single point of the film that starts from the table's slab in our DFT code (40 atoms): 48 s on 16 vCPUs (Intel Xeon).", "HSE06 band edges of BP, at listed points and over the zone, in our DFT code (2 atoms): 7 s on 16 vCPUs (AMD EPYC).", "HSE06 band edges of Cu₃TaSe₄, at listed points and over the zone, in our DFT code (8 atoms): 18 s on 16 vCPUs (AMD EPYC)."]}